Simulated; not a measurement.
{"formula": "Pb3GaCl7", "space_group": "C2/m", "property": "Bader charges", "method": {"name": "r²SCAN+rVV10, with Bader's analysis of the density", "program": "our DFT code", "known_error": "In our tests on over 100 crystals, our DFT code's and VASP's mean charges of an element differed by 0.01 e in the median, and by about 0.3 e at most, in perchlorates, where our DFT code's match a calculation with all the electrons."}, "notes": ["A Bader charge is not an oxidation state: in a salt it's usually smaller, and in an alloy it also counts how the atoms share the space.", "Our own script averages the atoms' charges, and gives any maximum of the density on a bond between two like atoms of a non-metal or metalloid to those atoms.", "The values leave out spin–orbit coupling.", "The remaining notes are on the crystal's structure and ground state.", "Without spin–orbit coupling, the gap in r²SCAN+rVV10 of a halide of Tl or Pb is typically about 10% too narrow.", "With spin–orbit coupling a gap in r²SCAN+rVV10 is usually too narrow, so it needn't be nearer the real one than the gap without."], "structure": {"cell": {"a": 9.003, "b": 10.738, "c": 6.929, "beta": 110.13}, "sites": [["Ga", "2a", 0, 0, 0], ["Pb", "2b", 0, 0.5, 0], ["Pb", "4h", 0, 0.2668, 0.5], ["Cl", "2c", 0, 0, 0.5], ["Cl", "4i", 0.3341, 0, 0.2843], ["Cl", "8j", 0.1735, 0.2875, 0.2164]], "relaxed_in": "r²SCAN+rVV10", "starting_structure": "a guess, made by putting other elements into a known structure and scaling its cell"}, "values": {"mean_charges_e": {"Pb": 1.34, "Ga": 0.79, "Cl": -0.69}, "mean_basin_volumes_Å3": {"Ga": 28.7, "Pb": 23.7, "Cl": 30.7}}, "ground_state": {"method": "r²SCAN+rVV10", "program": "our DFT code", "energy_above_hull_meV_per_atom": 121, "magnetic_order": "none"}, "run_times": {"this_property": ["Our DFT code, r²SCAN+rVV10 single point with Bader charges (11 atoms, 144 k-points): 20 s on 16 vCPUs (Intel Xeon)."]}}